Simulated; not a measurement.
{"solid": "Ni3C", "about": "A crystal that was tested as a rival to conductors in their atomic layer deposition. It may be unstable, or no solid at these temperatures. It was relaxed from a database's structure, with no shaking. No other forms were searched, so this needn't be the lowest or the usual one.", "method": "Plane-wave PAW DFT, with no Hubbard U or spin–orbit coupling. rev-vdW-DF2 made the structures, and the other functionals are single points on those. Each energy had a search for lower electronic states, and is extrapolated to no smearing. optB88-vdW is close kin to rev-vdW-DF2, so their agreement shows little, and RPBE has no dispersion, which leaves layered and molecular crystals strained or unbound. Every functional's thermal terms come from rev-vdW-DF2's harmonic phonons (by phonopy), at a fixed volume, with no electronic, magnetic or configurational entropy. Melting, sublimation and other changes of phase are ignored.", "lab_check": "This sort of solid hasn't been checked against measurements here.", "formation_in_eV_an_atom": {"from": "solid Ni and graphite", "static_energy": {"rev-vdW-DF2": 0.04, "r²SCAN+rVV10": 0.072, "optB88-vdW": 0.057, "RPBE": 0.066}, "agreement_on_that": "The methods agree on the sign, and range over 0.03 eV an atom, or 54% of their mean.", "enthalpy_at_298_K": {"rev-vdW-DF2": 0.026, "r²SCAN+rVV10": 0.059, "optB88-vdW": 0.044, "RPBE": 0.052}, "free_energy_at_200_°C": {"rev-vdW-DF2": 0.015, "r²SCAN+rVV10": 0.048, "optB88-vdW": 0.033, "RPBE": 0.041}, "free_energy_at_300_°C": {"rev-vdW-DF2": 0.012, "r²SCAN+rVV10": 0.045, "optB88-vdW": 0.03, "RPBE": 0.038}, "free_energy_at_400_°C": {"rev-vdW-DF2": 0.009, "r²SCAN+rVV10": 0.042, "optB88-vdW": 0.027, "RPBE": 0.035}}, "in_rev-vdW-DF2": {"space_group": "R-3c (167)", "volume_in_Å³_an_atom": 9.74, "shortest_distances_in_Å": {"C–Ni": 1.878, "Ni–Ni": 2.593}, "structure": {"cell": {"a_Å": 5.047, "b_Å": 5.047, "c_Å": 5.047, "alpha": 53.902, "beta": 53.902, "gamma": 53.902}, "fractional_positions": "Ni 0.9228 0.2500 0.5772; Ni 0.7500 0.4228 0.0772; Ni 0.4228 0.0772 0.7500; Ni 0.0772 0.7500 0.4228; Ni 0.5772 0.9228 0.2500; Ni 0.2500 0.5772 0.9228; C 0.0000 0.0000 0.0000; C 0.5000 0.5000 0.5000"}, "phonons": {"atoms_in_the_supercell": 48, "highest_in_cm⁻¹_with_no_LO–TO_splitting": 690, "zero_point_energy_in_eV_an_atom": 0.055, "entropy_at_298_K_in_J/K_a_mole_of_formula_units": 96.3}}, "run_times": ["rev-vdW-DF2 relaxation of a crystal (8 atoms): 11 s on 16 vCPUs (AMD EPYC).", "rev-vdW-DF2 single point, with a search for lower electronic states (8 atoms): 16 s on 16 vCPUs (AMD EPYC).", "r²SCAN+rVV10 single point, with a search for lower electronic states (8 atoms): 26 s on 16 vCPUs (AMD EPYC).", "optB88-vdW single point, with a search for lower electronic states (8 atoms): 16 s on 16 vCPUs (AMD EPYC).", "RPBE single point, with a search for lower electronic states (8 atoms): 15 s on 16 vCPUs (AMD EPYC).", "rev-vdW-DF2 forces for phonopy's finite displacements, in the DFT code (48 atoms): 221 s on 16 vCPUs (AMD EPYC)."]}